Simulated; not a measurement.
{"formula": "LaZn3As3", "space_group": "R-3", "property": "effective masses", "method": {"name": "r²SCAN without spin–orbit coupling or phonons, as the bare bands' conductivity masses, averaged over each edge's carriers at 300 K", "program": "The DFT code and BoltzTraP2 26.3.1", "known_error": "In our tests against HSE06 with spin–orbit coupling, r²SCAN's mean masses were 8% off for the electrons of 12 semiconductors and 13% off for the holes of nine, which were mostly too light."}, "notes": ["A carrier's mass is the harmonic mean over directions.", "The distance to the next band is the least at one k-point, among the states within 0.1 eV of the edge.", "Spin–orbit coupling splits a degenerate valence top, and can make the holes' density-of-states mass lighter.", "Coordinates of k are in the reciprocal axes of the conventional cell."], "values": {"electron_mass_mₑ": 0.55, "electron_masses_by_direction_mₑ": {"in the ab plane": 0.43, "along c": 1.4}, "electron_density_of_states_mass_mₑ": 2.5, "effective_density_of_conduction_states_at_300_K_per_cm3": 9.6e+19, "conduction_bottom_at": "zone-boundary point k = (0.5, 0, 0.5)", "distance_to_the_next_conduction_band_eV": 0.22, "hole_mass_mₑ": 0.44, "hole_masses_by_direction_mₑ": {"in the ab plane": 0.36, "along c": 0.73}, "hole_density_of_states_mass_mₑ": 0.8, "effective_density_of_valence_states_at_300_K_per_cm3": 1.8e+19, "valence_top_at": "Γ", "distance_to_the_next_valence_band_eV": 0.0}, "structure": {"cell": {"a": 7.203, "c": 21.233}, "sites": [["La", "6c", 0, 0, 0.1663], ["Zn", "18f", 0.0019, 0.3317, 0.9566], ["As", "18f", 0.0029, 0.3371, 0.079]], "relaxed_in": "r²SCAN", "starting_structure": "a guess, made by putting other elements into another crystal's structure, and relaxing or resizing it with learned potentials"}, "ground_state": {"method": "r²SCAN", "program": "dft", "energy_above_hull_meV_per_atom": 0, "magnetic_order": "none"}, "notes_on_the_results": {"notes": ["Two bands meet at the valence top, to within 5 meV.", "The remaining notes are on the crystal's structure and ground state.", "At its size, the gap in r²SCAN is typically 20 to 40% too narrow, by our tests, and can be under half the real one."]}, "run_times": {"this_property": ["r²SCAN single point with band energies (14 atoms, 50 k-points, bands at 35 k-points): 24 s on 4 vCPUs (AMD EPYC).", "r²SCAN single point with band energies, 5 runs (14 atoms, 50 k-points): from 18 s (bands at 263 k-points) to 42 s (bands at 258 k-points) on 16 vCPUs, summing to 2.7 min.", "BoltzTraP2, band interpolation and Boltzmann transport (14 atoms, 6 bands, 792 irreducible k-points): 31 s on 4 vCPUs (AMD EPYC).", "Together these used 47 vCPU-minutes."]}}